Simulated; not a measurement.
{"formula": "Cs3GdV2O8", "space_group": "P-3m1", "property": "magnetic ground state among collinear orders", "method": {"name": "r²SCAN", "program": "dft", "known_error": "On compounds whose moments are Gd's in our tests, it told rightly whether a magnet has a net moment or is an antiferromagnet in 74 of 88, and gave a net moment to 14 of the 68 antiferromagnets. Its competing phases and elements may have used any of our builds. Put on one zero, their energies agreed within 0.13 meV per atom in nine of ten, but about one magnetic run in fifty ended in another state."}, "notes": ["The moments are spins alone, and a site's is that within a sphere whose radius is about 0.4 of its atom's shortest bond.", "In a wide-gap oxide of Ti, V, Nb, Ta, Mo or W, the gap in r²SCAN is typically 0 to 15% below the measured edge of absorption, by our tests."], "caution": "Some of these results are doubtful; see the notes after them.", "values": {"magnetic_order": "ferromagnetic", "kind_of_order_is_decided_in_this_method": false, "net_moment_μB_per_formula_unit": 7.0, "magnetisation_T": 0.3, "site_moments_μB": {"Gd": 6.86}, "list_of_orders": [{"order": "spins opposed in 2/3 of the Gd–Gd pairs at 6.14 Å and all at 8.34 Å", "energy_meV_per_magnetic_atom": -0.2}, {"order": "spins opposed in 2/3 of the Gd–Gd pairs at 6.14 Å and none at 8.34 Å", "energy_meV_per_magnetic_atom": -0.2}, {"order": "parallel spins", "energy_meV_per_magnetic_atom": 0}, {"order": "spins opposed in none of the Gd–Gd pairs at 6.14 Å and all at 8.34 Å", "energy_meV_per_magnetic_atom": 0.0}]}, "structure": {"cell": {"a": 6.135, "c": 8.337}, "sites": [["Cs", "1a", 0, 0, 0], ["Cs", "2d", "1/3", "2/3", 0.2731], ["Gd", "1b", 0, 0, 0.5], ["V", "2d", "1/3", "2/3", 0.7242], ["O", "2d", "1/3", "2/3", 0.9229], ["O", "6i", 0.1784, 0.8216, 0.6578]], "relaxed_in": "r²SCAN", "starting_structure": "a guess, made by putting other elements into another crystal's structure, and relaxing or resizing it with learned potentials"}, "ground_state": {"method": "r²SCAN", "program": "dft", "energy_above_hull_meV_per_atom": 0}, "notes_on_the_results": {"notes": ["By their coarse meshes of k-points, the list's energies can be several meV off.", "The lowest orders that were compared lie within 1 meV per magnetic atom of each other, so in this method the crystal would order only below about 10 K, if at all, unless other pairs of spins couple more strongly.", "The magnetic order is undecided, since the lowest states are too close to rank with confidence. One of them has opposed spins and no net moment, and the values are for another.", "No state is clearly lower than this one, of those found from four collinear starts. The list's distances and energies, per Gd, are from rougher runs with fewer k-points, on the structure relaxed from parallel spins. With the full k-points, and relaxed only where that promised a gain, the best other state lies 0.2 meV per Gd lower. That is so slight that parallel spins are shown by convention. The gap depends on the order: in r²SCAN and on the same k-points, another state, with opposed spins and no net moment, has a gap that is 0.10 eV wider."]}}